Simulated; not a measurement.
{"property": "nucleation of a metal on a surface: a small cluster, flat against heaped", "metal": "Ti", "atoms": 4, "substrate": "bare TaC(100)", "series": ["Ti clusters on bare TaC(100), by the number of atoms", "Clusters of 4 atoms on bare TaC(100), by the metal", "Clusters of 4 Ti atoms, by the substrate"], "slab": "The slab was cut from the bulk crystal, with 4 atomic layers. The lowest 2 are held at the bulk's places. Its cell has 104 atoms. ", "method": "Plane-wave PAW DFT, with a dipole correction, a 3×3 k-mesh and 0.15 eV of Gaussian smearing, from which the energies are extrapolated to none. r²SCAN+rVV10 (cutoff 450 eV) chose the structures. RPBE (420 eV) and PBEsol (420 eV) relaxed those again wherever they give a value, with no wider search. All are on r²SCAN+rVV10's lattice. In the DFT code each final energy had a search for lower electronic states with collinear spins, which doesn't try every magnetic order. There is no spin–orbit, zero-point or thermal term, and no vibrations were calculated. The free atom is in each method's lowest state, which needn't be the real atom's.", "search": "The learned potentials PET-MAD-S v1.6.0 and PET-OMat-S v1.0.0 (with D3) and a third one relaxed 470 random, grown and altered starts, and any that split or came within 4.3 Å of its periodic image was dropped. r²SCAN+rVV10 at 450 eV on a 2×2 k-mesh shifted off Γ began to relax 16 of their low structures, and went on with 7, of which 3 had the full settings. A potential also chose some of the relaxations' steps, but every structure here ends on DFT's own forces (at most 0.06 eV/Å, or 0.08 in the other relaxed methods).", "definitions": "A cluster is heaped if an atom sits on top of others, or stands over 1.2 Å above one and clearly further from the slab, so an upright one counts. Any other is called flat, and can be tilted, puckered or even three-dimensional. Either may be a saddle. One under which a bond of the slab has parted counts apart, as reacted. Reactions, alloying and defects weren't searched for. But for their difference, the energies are of the lower of flat and heaped, and a positive binding is a gain.", "known_errors": "This method missed our own marks against measurements. In r²SCAN+rVV10, dimers' binding on metals had a median error of 47% (0.09 eV; always guessing the measured median gives 34%), too strong in 6 of 14, with the right sign in 10 of 11 changes over 0.1 eV. Lone atoms' binding, nearly all on metals, had a median error of 26% (0.53 eV; always guessing the measured median gives 15%), too strong in 21 of 26, with the right sign in 48 of 62 changes over 0.1 eV. Whether the flat cluster of six is the lower gave the observed wetting in 50 of 59 pairs, and wrongly said 'wets' in 9 and 'does not wet' in 0, while guessing that metals alone are wetted gets 50. No nitride, silica or passivated face was among these. A search of twice the effort from another seed, on 25 random pairs of this sort, ended over 0.1 eV lower for 8 of 129 structures and as much higher for 1 (by at most 1.2 eV, or 11% of that one's binding against free atoms). It found 6 forms that the first hadn't, and missed 3. With a denser mesh (and a metal one layer thicker) or a wider sheet, the binding per atom of 12 clusters of four against free atoms moved by at most 0.09 eV (2%). Heaped less flat moved by at most 0.11 eV (10% of its mean size), but for one case whose new search missed the lowest heap, by 2.0 eV.", "energies_eV": {"heaped less flat, for the whole cluster (positive if flat is lower)": {"r²SCAN+rVV10": 2.73, "RPBE": 2.25, "PBEsol": 2.77}, "binding per atom, against lone adatoms": {"r²SCAN+rVV10": 0.9, "RPBE": 0.92, "PBEsol": 1.03}, "binding of the last atom, against a lone adatom": {"r²SCAN+rVV10": 1.82, "RPBE": 1.79, "PBEsol": 1.99}, "energy per atom over the bulk metal": {"r²SCAN+rVV10": 0.41, "RPBE": 0.54, "PBEsol": 0.47}, "binding per atom, against free atoms": {"r²SCAN+rVV10": 4.47, "RPBE": 4.27, "PBEsol": 5.35}, "binding against two clusters, of 2 and 2 atoms": {"r²SCAN+rVV10": 1.86, "RPBE": 1.68, "PBEsol": 1.87}}, "agreement_on_the_sign": {"heaped less flat, for the whole cluster (positive if flat is lower)": "all 3 methods agree", "binding per atom, against lone adatoms": "all 3 methods agree"}, "changes_of_form": ["The methods' values for the flat cluster are of unlike magnetic states, whose atoms' moments sum to 5.3 μB in r²SCAN+rVV10, 0.0 μB in RPBE and 0.0 μB in PBEsol."], "structures_in_r²SCAN+rVV10": {"surface_cell_ang": [[11.35, 0.0], [0.0, 11.35]], "flat": {"shape": "planar", "raised_atoms": 0, "distances_between_neighbours_ang": [2.82, 2.82, 2.82, 2.82], "each_atom's_nearest_in_the_slab_ang": ["C 2.01", "C 2.01", "C 2.01", "C 2.01"], "heights_over_the_clean_slab's_highest_atom_but_H_ang": [1.94, 1.94, 1.94, 1.94], "largest_move_of_a_slab_atom_but_H_ang": 0.12, "bader_charge_e": 2.5, "atoms'_Hirshfeld_moments_muB": [1.3, 1.3, 1.3, 1.3], "moment_of_the_cell_muB": 6.4, "work_function_eV": 3.25, "binding_within_the_cluster_lifted_off_and_frozen_eV": 4.91, "binding_of_that_frozen_cluster_to_the_slab_eV": 12.96, "distance_to_its_periodic_image_ang": 7.5, "atoms_from_its_middle_ang": ["Ti -1.96 -0.39 0.00", "Ti 1.96 0.39 0.00", "Ti -0.39 1.96 0.00", "Ti 0.39 -1.96 0.00"], "nearest_slab_atoms_ang": ["C -0.44 2.20 -2.00", "C 0.44 -2.20 -2.00", "C 2.20 0.44 -1.99", "C -2.20 -0.44 -1.99", "Ta 0.00 0.00 -2.06", "Ta 1.80 2.69 -2.04", "Ta -1.80 -2.69 -2.04", "Ta -2.69 1.80 -2.04", "Ta 2.69 -1.80 -2.04", "Ta -0.89 4.40 -2.07", "Ta 0.89 -4.40 -2.07", "Ta 4.40 0.89 -2.07", "Ta -4.40 -0.89 -2.07"]}, "heaped": {"shape": "three-dimensional", "raised_atoms": 1, "distances_between_neighbours_ang": [2.68, 2.71, 2.74, 2.76, 2.77, 3.33], "each_atom's_nearest_in_the_slab_ang": ["C 2.10", "C 2.10", "C 2.02", "Ta 4.27"], "heights_over_the_clean_slab's_highest_atom_but_H_ang": [2.02, 2.02, 1.96, 4.08], "largest_move_of_a_slab_atom_but_H_ang": 0.11, "bader_charge_e": 1.81, "atoms'_Hirshfeld_moments_muB": [1.4, 1.4, -0.3, 2.4], "moment_of_the_cell_muB": 5.1, "work_function_eV": 3.39, "binding_within_the_cluster_lifted_off_and_frozen_eV": 6.06, "binding_of_that_frozen_cluster_to_the_slab_eV": 9.08, "distance_to_its_periodic_image_ang": 8.1, "atoms_from_its_middle_ang": ["Ti -1.76 0.34 -0.50", "Ti 1.51 0.98 -0.50", "Ti 0.30 -1.50 -0.56", "Ti -0.05 0.19 1.56"], "nearest_slab_atoms_ang": ["C 0.30 -1.50 -2.58", "C 2.06 1.14 -2.52", "C -2.33 0.27 -2.53", "Ta -0.14 0.74 -2.67", "Ta -1.94 -1.96 -2.61", "Ta 2.55 -1.07 -2.61", "Ta 0.74 -3.72 -2.65", "Ta -2.79 2.49 -2.66", "Ta 1.62 3.37 -2.66"]}}, "lone_adatom": {"binding_against_the_free_atom_eV": {"r²SCAN+rVV10": 3.57, "RPBE": 3.35, "PBEsol": 4.33}, "in_r²SCAN+rVV10": {"each_atom's_nearest_in_the_slab_ang": ["C 1.93"], "heights_over_the_clean_slab's_highest_atom_but_H_ang": [1.89], "largest_move_of_a_slab_atom_but_H_ang": 0.14, "bader_charge_e": 0.72, "atoms'_Hirshfeld_moments_muB": [1.2], "moment_of_the_cell_muB": 1.4, "work_function_eV": 3.16}}, "free_atom's_unpaired_electrons": {"r²SCAN+rVV10": 4.0, "RPBE": 3.7, "PBEsol": 4.0}, "bulk_metal_cohesive_energy_eV": {"r²SCAN+rVV10": 4.87, "RPBE": 4.81, "PBEsol": 5.82}, "clean_slab_in_r²SCAN+rVV10": {"work_function_eV": 3.57}, "other_runs": "Those of the lone adatom, the clean slab and the other references are in this pair's record of two atoms, and each smaller cluster's in its own.", "run_times": ["relaxations with a learned potential, and not DFT, 5 runs (108 atoms): 1 to 8 s each on one shared H100.", "search for a cluster's structures on the learned potential PET-MAD-S v1.6.0 (108 atoms): 537 s on 8 vCPUs (AMD EPYC).", "search for a cluster's structures on the learned potential PET-OMat-S v1.0.0 (108 atoms): 352 s on 8 vCPUs (Intel Xeon).", "r²SCAN+rVV10 points of a first look at a cluster, in the DFT code, 7 runs (108 atoms): 261 to 652 s each on 16 vCPUs (AMD EPYC, Intel Xeon).", "r²SCAN+rVV10 points of a first look at a cluster (first steps chosen on PET-OMat-S v1.0.0, corrected to them), in the DFT code, 4 runs (108 atoms): 253 to 1,157 s each on 16 vCPUs (AMD EPYC, AMD EPYC 9755, AMD EPYC 9R45, Intel Xeon).", "r²SCAN+rVV10 points of a first look at a cluster (first steps chosen on PET-MAD-S v1.6.0, corrected to them), in the DFT code, 5 runs (108 atoms): 365 to 782 s each on 16 vCPUs (AMD EPYC, Intel Xeon).", "r²SCAN+rVV10 points that relax a cluster (first steps chosen on PET-OMat-S v1.0.0, corrected to them), in the DFT code, 2 runs (108 atoms): 364 to 6,054 s each on 16 vCPUs (AMD EPYC, AMD EPYC 9755).", "r²SCAN+rVV10 points that relax a cluster (first steps chosen on PET-MAD-S v1.6.0, corrected to them), in the DFT code, 2 runs (108 atoms): 1,016 to 3,870 s each on 16 vCPUs (AMD EPYC 9755, Intel Xeon).", "r²SCAN+rVV10 points that relax a cluster, in the DFT code (108 atoms): 611 s on 16 vCPUs (AMD EPYC).", "r²SCAN+rVV10 points that relax a cluster, with the search for lower states (first steps chosen on PET-OMat-S v1.0.0, corrected to them), in the DFT code (108 atoms): 1,721 s on 32 vCPUs (Intel Xeon).", "r²SCAN+rVV10 points that relax a cluster, with the search for lower states, in the DFT code, 2 runs (108 atoms): 4,263 to 4,275 s each on 32 vCPUs (AMD EPYC 9755).", "RPBE points that relax a cluster, with the search for lower states (first steps chosen on PET-OMat-S v1.0.0, corrected to them), in the DFT code (108 atoms): 3,293 s on 32 vCPUs (AMD EPYC 9755).", "PBEsol points that relax a cluster, with the search for lower states (first steps chosen on PET-OMat-S v1.0.0, corrected to them), in the DFT code (108 atoms): 2,155 s on 32 vCPUs (AMD EPYC 9755).", "r²SCAN+rVV10 single points of a cluster lifted off its slab, with the search for lower states, in the DFT code, 2 runs (4 atoms): 499 to 639 s each on 8 vCPUs (AMD EPYC 9755, Intel Xeon).", "RPBE points that relax a cluster, with the search for lower states, in the DFT code (108 atoms): 1,526 s on 32 vCPUs (Intel Xeon).", "PBEsol points that relax a cluster, with the search for lower states, in the DFT code (108 atoms): 1,356 s on 32 vCPUs (Intel Xeon)."]}